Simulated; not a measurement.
{"reaction": "Ni(dmap)2 + BCl3 → Ni(dmap)Cl + BCl2OCH(CH2N(CH3)2)(CH3)", "what": "Exchange of ligands in the gas: dmap on Ni changes places with Cl on the B of BCl3.", "abbreviations": {"dmap": "1-dimethylamino-2-propoxide, C5H12NO"}, "about": "One reaction of two uncharged molecules in the gas. The first is a precursor for atomic layer or chemical vapour deposition, a fragment of one or the product of its earlier exchanges, and the other a co-reactant, etchant, by-product or radical that it may meet. Such reactions run where doses overlap, and are only analogues of those on a surface. The reaction was listed by rule, so the same pair may react faster in another way, and its molecules may never have been made. Each is taken as a monomer, though some, such as BH3 and many of Al's, dimerise. Formulas show which atoms are joined, and no multiple bonds.", "method": {"program": "PySCF 2.15.1, in Gaussian basis sets with density fitting. Elements beyond Kr have scalar-relativistic core potentials, and lighter ones no relativity.", "search": "The learned potential OrbMol-v2 searched each molecule's shapes, conformers and spins. It sought the path from random guesses with the bonds half made, and by drawing the free molecules together, and followed each saddle down on both sides. Isomers of one complex are taken to interconvert freely.", "structures": "The lowest few forms of each molecule and the lowest path's saddles were relaxed in ωB97X-D3(BJ), in def2-TZVP with def2-SVP on C and H. So were that path's intermediates, and the reactants' complex and the deepest one where the potential binds them by over 34 kJ/mol, in one whole spin. That functional also gave the harmonic vibrations (by finite differences), the dipoles, the Mayer bond orders and the Hirshfeld charges, whose free atoms are spherical, spin-restricted Hartree–Fock ones. A structure that is marked as repeated is ωB97X-V's instead, as are its vibrations.", "energies": "Single points on those structures in def2-TZVPD, with no counterpoise correction. ωB97M-V is the main method, and each molecule has the spin that is lowest in it. Open shells are unrestricted, and so is a singlet saddle, pair's complex or molecule with a partly filled d shell, where ωB97X-D3(BJ) finds that lower. Those states were tested for stability only in that functional, from which the others start. The d⁰ molecules of Cr, Ru and Os were tested too, unless a doubt says otherwise, but are taken as open shells only where all four functionals prefer that by 8 kJ/mol or more, since exact exchange favours it. Other singlet molecules are restricted and untested. r²SCAN has no exact exchange, and usually puts barriers too low. Spin–orbit coupling is left out, but for the levels of free O, OH and halogen atoms, which are from separate first-order PBE0 runs in our DFT code.", "thermal_terms": "Ideal gases at 1 bar, of rigid rotors with unscaled harmonic vibrations, each in one conformer. The entropy of modes under about 100 cm⁻¹ is damped by Grimme's formula. All the methods share these terms.", "rates": "Transition-state theory from the free reactants over each saddle, with Eckart's tunnelling. That is in series with their meeting, as hard spheres 5 Å across, and with the products' parting, by detailed balance with such a meeting (or for a single product, with its falling apart at kT/h). They're forward rates, in the limit of high pressure, with any complex in a steady state. An error of 10 kJ/mol changes one eightfold at 300 °C. The shared entropies' error can be tenfold too, and isn't in the spread."}, "known_errors": ["Against measurements on small molecules, ωB97M-V missed three of our five marks. Its reaction enthalpies are off by 7 kJ/mol on average (8%) in 27 cases with no transition metal, which passed, and by 20 (24%) in 14 with one, which missed. Its 16 rates of abstraction are off threefold on average, which passed. Its 12 other rates are off twentyfold, and their changes between like cases by 106%, which missed. The worst are its only two of transition metals: Ti(NMe2)4 with NH3 is ten million times too slow, for no known reason, and Fe(CO)4 with H2, which changes spin, 20,000 times too fast. Its 20 activation energies are off by 7 kJ/mol (42%), which missed. In that order CCSD(T), which lacks that Ti case, is off by 6%, 16%, elevenfold, eightfold and 21%. Four more cases have no calculated rate. Nearly all the rates are of silanes and germanes, and none is of Mo, W, Ru, Rh or Ir, nor of an exchange between centres, a silylation, an addition to an oxo or a transfer of O.", "In 47 random cases with a rate, most of them small, a separate search from other random starts gave one over ten times higher in 1 (2%), by 300,000 times, and over ten times lower in 2.", "DFT refines only the potential's lowest saddle for a stage, unless that fails. "], "molecules": {"Ni(dmap)2": {"spin": "singlet", "other_spins_over_it_kJ_mol": {"triplet": {"ωB97M-V": 12.9, "PW6B95-D3(BJ)": 12.9, "PBE0-D3(BJ)": 5.3, "r²SCAN-D4": 21.1}}, "reacting_bonds": ["Ni–O 1.84 Å, order 0.71; summed over that group's 2 donor atoms, 1.19"], "charges_e": ["Ni +0.17"], "dipole_D": 0.41, "symmetry_number": 2}, "BCl3": {"spin": "singlet", "reacting_bonds": ["B–Cl 1.74 Å, order 1.33"], "charges_e": ["B +0.16"], "dipole_D": 0.0, "symmetry_number": 6}, "Ni(dmap)Cl": {"spin": "triplet", "other_spins_over_it_kJ_mol": {"singlet, as one determinant that mixes spins (⟨S²⟩ is 0.76 in ωB97M-V), so the pure spin's gap can be twice this": {"ωB97M-V": 41.2, "PW6B95-D3(BJ)": 34.6, "PBE0-D3(BJ)": 38.3, "r²SCAN-D4": 37.8}}, "reacting_bonds": ["Ni–Cl 2.14 Å, order 0.94"], "charges_e": ["Ni +0.34"], "dipole_D": 5.79, "symmetry_number": 1}, "BCl2OCH(CH2N(CH3)2)(CH3)": {"spin": "singlet", "reacting_bonds": ["B–O 1.41 Å, order 1.22; summed over that group's 2 donor atoms, 1.96"], "charges_e": ["B +0.13"], "dipole_D": 7.2, "symmetry_number": 1}}, "reaction_enthalpy_at_298_K_kJ_mol": {"ωB97M-V": -125.5, "PW6B95-D3(BJ)": -124.3, "PBE0-D3(BJ)": -132.8, "r²SCAN-D4": -104.9, "range": "27.9 kJ/mol, 23% of their mean size", "signs": "agree"}, "of_which_zero_point_kJ_mol": 4.7, "reaction_entropy_at_298_K_J_mol_K": 41.0, "ωB97M-V_reaction_free_energy_at_1_bar_kJ_mol": {"100 °C": -140.9, "200 °C": -145.1, "300 °C": -149.3, "400 °C": -153.5}, "paths": [{"whole_spin": "singlet", "tries": 120, "path": "The lowest found. A lower one may exist.", "stages": [{"repeated": "So it was repeated in ωB97X-V, which gave any structure and vibrations here. ", "saddle_between": "the reactants' complex and the products' complex, by descents on the potential, whose saddle is like this one", "imaginary_mode_cm-1": "78i", "enthalpy_over_the_free_reactants_at_298_K_kJ_mol": {"ωB97M-V": -127.1, "PW6B95-D3(BJ)": -127.3, "PBE0-D3(BJ)": -130.2, "r²SCAN-D4": -104.6, "range": "25.6 kJ/mol, 21% of their mean size", "signs": "agree"}, "of_which_zero_point_kJ_mol": 3.4, "entropy_at_298_K_J_mol_K": -190.6, "parting": ["Ni–N 2.08 Å, order 0.42; summed over that group's 2 donor atoms, 0.62", "B–Cl 1.97 Å, order 0.85"], "forming": ["Ni–Cl 2.51 Å, order 0.38", "B–O 1.45 Å, order 0.94"], "charge_on_the_first_reactants_atoms_e": 0.32, "spin_on_them": -0.04, "structure_Å": "Ni 0.00 0.00 0.00; C 1.17 -1.13 -4.06; H 2.25 -1.22 -4.29; H 0.71 -0.48 -4.81; H 0.72 -2.14 -4.15; C 1.00 -0.62 -2.64; H 1.65 -1.24 -1.99; O -0.31 -0.83 -2.08; C 1.38 0.84 -2.43; H 0.61 1.48 -2.88; H 2.34 1.08 -2.92; N 1.45 1.13 -0.98; C 2.81 0.79 -0.49; H 2.87 0.97 0.59; H 3.02 -0.28 -0.66; H 3.56 1.40 -1.03; C 1.21 2.56 -0.71; H 0.22 2.84 -1.08; H 1.26 2.73 0.38; H 1.98 3.18 -1.20; C 1.19 -0.34 3.86; H 0.70 0.63 4.06; H 2.28 -0.17 3.86; H 0.94 -1.03 4.68; C 0.75 -0.88 2.51; H 1.26 -1.86 2.35; O 1.08 0.01 1.48; C -0.76 -1.10 2.46; H -1.26 -0.19 2.82; H -1.10 -1.95 3.08; N -1.18 -1.30 1.05; C -0.80 -2.65 0.56; H 0.29 -2.76 0.59; H -1.27 -3.43 1.19; H -1.14 -2.76 -0.48; C -2.65 -1.17 0.99; H -3.12 -1.91 1.67; H -2.95 -0.16 1.29; H -3.01 -1.35 -0.03; Cl -2.88 -1.49 -2.55; B -1.54 -0.23 -2.55; Cl -1.92 1.12 -1.16; Cl -1.54 0.68 -4.15"}]}, {"whole_spin": "triplet", "tries": 192, "path": "The lowest found. A lower one may exist.", "stages": [{"no_barrier": "On the potential the free reactants can fall together into an intermediate with both the old and the new bonds with no barrier. ωB97X-D3(BJ) single points at 21 places on that approach, from -12 to -189 kJ/mol over those molecules in their lowest spins, show none over 4 kJ/mol, though one between two of them wouldn't show, and that functional and basis tend to bind more than ωB97M-V does."}, {"repeated": "So it was repeated in ωB97X-V, which gave any structure and vibrations here. ", "saddle_between": "an intermediate with both the old and the new bonds and the products' complex, by descents on the potential, whose saddle is like this one", "imaginary_mode_cm-1": "126i", "enthalpy_over_the_free_reactants_at_298_K_kJ_mol": {"ωB97M-V": -160.7, "PW6B95-D3(BJ)": -149.5, "PBE0-D3(BJ)": -153.8, "r²SCAN-D4": -131.6, "range": "29.1 kJ/mol, 20% of their mean size", "signs": "agree"}, "of_which_zero_point_kJ_mol": -0.3, "entropy_at_298_K_J_mol_K": -165.5, "parting": ["Ni–N 2.13 Å, order 0.37; summed over that group's 2 donor atoms, 0.59", "B–Cl 2.46 Å, order 0.37"], "forming": ["Ni–Cl 2.33 Å, order 0.59", "B–O 1.39 Å, order 1.10"], "charge_on_the_first_reactants_atoms_e": 0.32, "spin_on_them": 1.95, "structure_Å": "Ni 0.00 0.00 0.00; C 3.49 -1.75 -1.14; H 3.94 -2.00 -2.11; H 3.08 -2.67 -0.69; H 4.28 -1.37 -0.47; C 2.38 -0.70 -1.27; H 2.85 0.20 -1.75; O 1.85 -0.36 -0.04; C 1.28 -1.21 -2.21; H 1.00 -2.24 -1.91; H 1.60 -1.25 -3.27; N 0.06 -0.38 -2.07; C 0.27 0.96 -2.65; H -0.65 1.56 -2.51; H 1.09 1.47 -2.13; H 0.51 0.89 -3.73; C -1.10 -1.01 -2.70; H -1.24 -2.03 -2.30; H -2.00 -0.42 -2.47; H -0.98 -1.08 -3.79; C 0.38 0.20 4.32; H -0.58 0.53 4.74; H 1.12 1.01 4.46; H 0.74 -0.67 4.89; C 0.29 -0.16 2.85; H 1.24 -0.63 2.54; O 0.22 0.98 1.97; C -0.87 -1.10 2.52; H -1.81 -0.54 2.61; H -0.90 -1.94 3.25; N -0.77 -1.63 1.14; C 0.20 -2.74 1.09; H 1.20 -2.39 1.35; H -0.12 -3.57 1.76; H 0.25 -3.13 0.06; C -2.10 -2.12 0.72; H -2.47 -2.90 1.41; H -2.80 -1.27 0.69; H -2.02 -2.55 -0.29; Cl -0.01 3.53 1.22; B -0.67 2.05 1.96; Cl -1.98 1.23 0.05; Cl -1.96 2.24 3.17"}]}], "rates": {"whole_spin": "triplet", "°C": [100, 200, 300, 400], "log10_rate_constant_cm3_per_molecule_and_s": {"ωB97M-V": [-9.6, -9.6, -9.5, -9.5], "PW6B95-D3(BJ)": [-9.6, -9.6, -9.5, -9.5], "PBE0-D3(BJ)": [-9.6, -9.6, -9.5, -9.5], "r²SCAN-D4": [-9.6, -9.6, -9.5, -9.5], "range": [0.0, 0.0, 0.0, 0.0]}, "ωB97M-V_log10_chance_per_collision": [0.0, 0.0, 0.0, 0.0], "ωB97M-V_limited_at_300_°C_by": "the reactants' meeting, so this is only a ceiling, and the need to line up can make the real rate far lower", "ωB97M-V_tunnelling_factor_at_the_highest_saddle": [1.0, 1.0, 1.0, 1.0]}, "doubts": ["Some of these results are doubtful; see the notes after them."], "notes_on_the_results": {"doubts": ["The singlet saddle mixes spins (⟨S²⟩ is 0.72 in ωB97M-V, for 0), so one determinant describes it poorly, and nothing was projected out.", "A complex mixes spins (⟨S²⟩ is 0.42 in ωB97M-V, for 0), so one determinant describes it poorly, and nothing was projected out.", "A complex mixes spins (⟨S²⟩ is 0.38 in ωB97M-V, for 0), so one determinant describes it poorly, and nothing was projected out.", "The rate is the triplet path's, which the reactants in their lowest spins can reach only by a change of spin. That crossing wasn't calculated, and can make it far slower.", "Its highest saddle lies below the free reactants in electronic energy, where transition-state theory overstates the rate."]}, "run_times": ["search over shapes, conformers and spins, with the learned potential OrbMol-v2 (39 atoms): 266 s on 16 vCPUs (AMD EPYC).", "ωB97X-D3(BJ) relaxations and vibrations, and single points in four functionals, in PySCF (39 atoms): 8,293 s on 32 vCPUs (AMD EPYC).", "search over shapes, conformers and spins, with the learned potential OrbMol-v2, 3 runs (4 to 22 atoms): 11 to 101 s each on 4 vCPUs (AMD EPYC, Intel Xeon).", "ωB97X-D3(BJ) relaxations and vibrations, and single points in four functionals, in PySCF (4 atoms): 66 s on 4 vCPUs (AMD EPYC).", "ωB97X-D3(BJ) relaxations and vibrations, and single points in four functionals, in PySCF, 2 runs (21 to 22 atoms): 2,264 to 7,182 s each on 8 vCPUs (AMD EPYC, Intel Xeon).", "search for a reaction's path, with the learned potential OrbMol-v2, 2 runs (43 atoms): 3,843 to 4,389 s each on 16 vCPUs (AMD EPYC).", "ωB97X-D3(BJ) saddle search and vibrations, and single points in four functionals, in PySCF, 2 runs (43 atoms): 30,783 to 34,871 s each on 32 vCPUs (AMD EPYC, Intel Xeon).", "ωB97X-V saddle search and vibrations, and single points in four functionals, in PySCF, 2 runs (43 atoms): 34,994 to 59,415 s each on 32 vCPUs (AMD EPYC, Intel Xeon).", "ωB97X-D3(BJ) relaxation of a complex, its vibrations, and single points in four functionals, in PySCF, 2 runs (43 atoms): 29,167 to 41,931 s each on 32 vCPUs (AMD EPYC, Intel Xeon).", "a repeat in ωB97X-V in PySCF, with no result as it passed its time limit: 60,004 s on 32 vCPUs (AMD EPYC).", "ωB97X-V relaxation of a complex, its vibrations, and single points in four functionals, in PySCF (43 atoms): 39,738 s on 60 vCPUs (AMD EPYC).", "ωB97X-D3(BJ) single points along a path, in PySCF (43 atoms): 16,116 s on 32 vCPUs (AMD EPYC).", "search for a reaction's path, with the learned potential OrbMol-v2 (43 atoms): 2,715 s on 32 vCPUs (AMD EPYC)."]}